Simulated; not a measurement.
{"formula": "La2NiGe3", "space_group": "P6/mmm", "property": "Bader charges", "method": {"name": "r²SCAN, with Bader's analysis of the density", "program": "our DFT code", "known_error": "In our tests on over 100 crystals, our DFT code's and VASP's mean charges of an element differed by 0.01 e in the median, and by about 0.3 e at most, in perchlorates, where our DFT code's match a calculation with all the electrons."}, "notes": ["A Bader charge is not an oxidation state: in a salt it's usually smaller, and in an alloy it also counts how the atoms share the space.", "Our own script averages the atoms' charges, and gives any maximum of the density on a bond between two like atoms of a non-metal or metalloid to those atoms.", "Electrons between the atoms, as in an electride, count as an atom's unless the density has a maximum there."], "structure": {"cell": {"a": 8.37, "c": 4.395}, "sites": [["La", "1a", 0, 0, 0], ["La", "3f", 0.5, 0, 0], ["Ni", "2d", "1/3", "2/3", 0.5], ["Ge", "6m", 0.1733, 0.3466, 0.5]], "relaxed_in": "r²SCAN", "starting_structure": "a guess, made by putting other elements into another crystal's structure, and relaxing or resizing it with learned potentials"}, "values": {"mean_charges_e": {"La": 1.5, "Ni": -0.59, "Ge": -0.8}, "mean_basin_volumes_Å3": {"La": 22.8, "Ni": 18.1, "Ge": 23.2}}, "ground_state": {"method": "r²SCAN", "program": "our DFT code", "energy_above_hull_meV_per_atom": 0, "magnetic_order": "none"}, "run_times": {"this_property": ["Our DFT code, r²SCAN single point with Bader charges (12 atoms, 396 k-points): 30 s on 4 vCPUs (AMD EPYC)."]}}